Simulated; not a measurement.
{"material": "amorphous As₂₇Ga₁₀Ge₆S₃₂.₅Se₂₄.₅", "family": "chalcogenide glasses", "design": {"Ge": 6, "As": 27, "Sb": 0, "Si": 0, "Ga": 10, "chalcogens": {"S": 57, "Se": 43}}, "nominal_atomic_percent": {"As": 27, "Ga": 10, "Ge": 6, "S": 32.49, "Se": 24.51}, "method": "One small cell of this glass, which a learned potential quenched from the melt. r²SCAN-D3 in the DFT code relaxed the atoms without spin, in a cell whose volume the potential had set, and HSE06 was run on the result. A gap lies between a cell's highest filled and lowest empty levels at Γ. The gap without tail states leaves about four orbitals per hundred atoms out of each band. The formation energy is from the elements' crystals, with no correction. The quench is many orders of magnitude faster than any real melt's, and the glass has no hydrogen or pores, so a deposited film may be denser or lighter. This composition may crystallise or unmix when it is really melted. In tests r²SCAN-D3 lowered the potential's resting cells by 20 to 75 meV/atom, so the potential's structures are approximate.", "check_against_measurements": "None of these values has been checked against measurements.", "atoms_in_the_cell": {"As": 22, "Ga": 8, "Ge": 5, "S": 27, "Se": 20}, "shows_crystalline_order": false, "formation_energy_ev_per_atom": -0.202, "r2scan_gap_ev": 0.054, "r2scan_gap_without_tail_states_ev": 1.699, "hse06_gap_ev": 0.151, "hse06_gap_without_tail_states_ev": 2.185, "relaxation": {"converged": true, "steps": 16, "energy_change_ev": -1.284, "largest_force_left_ev_per_angstrom": 0.041}, "structure_from_the_learned_potential": {"cubic_cell_side_angstrom": 13.084, "positions_angstrom": {"As": [[2.355, 12.899, 11.516], [4.471, 7.339, 9.075], [1.442, 8.801, 8.4], [3.613, 4.352, 5.399], [9.604, 12.491, 10.78], [0.891, 2.169, 4.225], [6.92, 10.269, 6.783], [5.946, 6.649, 1.732], [9.813, 1.958, 0.341], [6.069, 0.173, 10.57], [10.13, 5.35, 8.227], [6.916, 8.46, 0.256], [9.525, 11.588, 0.005], [10.963, 2.016, 8.852], [9.16, 7.49, 0.784], [13.03, 2.174, 7.375], [0.356, 4.324, 0.278], [0.243, 0.79, 10.605], [10.42, 6.354, 11.953], [7.307, 5.629, 10.579], [12.335, 7.819, 8.918], [7.975, 0.956, 1.861]], "Ga": [[9.903, 8.407, 5.913], [11.555, 11.626, 7.614], [3.301, 9.794, 5.654], [3.239, 6.489, 12.516], [5.543, 10.447, 3.376], [12.77, 10.462, 11.401], [12.29, 4.888, 5.073], [4.712, 0.48, 0.71]], "Ge": [[1.395, 5.539, 2.201], [12.752, 10.177, 4.705], [2.186, 11.987, 3.444], [6.385, 2.21, 4.514], [4.935, 1.89, 7.604]], "S": [[0.171, 6.487, 3.766], [2.778, 12.012, 5.547], [0.917, 10.243, 2.865], [8.525, 2.287, 3.578], [10.004, 0.178, 7.927], [12.423, 12.153, 5.596], [2.413, 6.744, 8.411], [9.106, 4.588, 11.521], [3.493, 2.127, 5.907], [0.887, 0.58, 2.664], [1.439, 5.25, 11.641], [13.064, 8.237, 10.99], [8.815, 1.433, 11.412], [5.224, 11.998, 12.198], [4.258, 8.727, 3.958], [10.685, 9.444, 7.947], [6.332, 11.662, 5.15], [0.279, 4.348, 7.035], [1.296, 2.185, 9.214], [4.045, 11.852, 2.183], [6.266, 2.115, 1.032], [11.581, 5.616, 0.685], [8.064, 6.225, 8.504], [10.732, 9.881, 12.37], [9.523, 3.264, 7.682], [11.992, 3.051, 3.735], [6.508, 3.525, 10.144]], "Se": [[5.138, 5.133, 0.072], [2.785, 3.758, 3.115], [4.61, 9.591, 7.763], [1.107, 8.615, 5.994], [8.161, 5.712, 2.021], [7.076, 1.559, 6.786], [4.734, 3.908, 8.894], [10.126, 5.909, 5.829], [7.588, 11.434, 10.059], [1.28, 11.31, 12.947], [2.452, 7.479, 1.458], [4.359, 13.01, 8.822], [2.815, 1.668, 12.933], [4.035, 8.381, 11.177], [0.238, 11.749, 9.306], [11.225, 0.069, 0.705], [10.731, 9.331, 3.908], [7.493, 8.263, 5.686], [7.463, 9.962, 2.024], [5.917, 4.637, 4.81]]}}, "structure_relaxed_by_dft": {"cubic_cell_side_angstrom": 13.084, "positions_angstrom": {"As": [[2.329, 12.914, 11.384], [4.497, 7.501, 8.77], [1.377, 8.841, 8.434], [3.977, 4.667, 5.397], [9.62, 12.205, 11.123], [1.099, 2.42, 4.219], [6.87, 10.549, 6.642], [5.752, 6.088, 1.406], [9.672, 1.771, 0.591], [6.23, 0.082, 10.568], [10.184, 5.311, 8.09], [6.771, 8.093, 0.201], [9.494, 11.368, 0.413], [11.015, 2.169, 8.755], [8.959, 7.056, 0.874], [12.935, 2.23, 7.103], [0.236, 4.433, 0.24], [0.289, 0.797, 10.331], [10.485, 6.509, 11.973], [7.75, 5.357, 10.655], [12.27, 7.872, 8.926], [7.828, 0.696, 1.931]], "Ga": [[9.816, 8.521, 6.005], [11.449, 11.703, 7.776], [3.265, 10.01, 5.717], [3.015, 6.44, 12.202], [5.399, 10.329, 3.24], [12.604, 10.45, 11.584], [12.38, 5.059, 4.992], [4.65, 0.523, 0.568]], "Ge": [[1.458, 5.676, 2.097], [12.664, 10.437, 4.819], [2.214, 12.187, 3.438], [6.236, 1.92, 4.57], [5.036, 2.109, 7.814]], "S": [[0.319, 6.631, 3.74], [2.853, 12.242, 5.529], [0.79, 10.522, 2.966], [8.442, 1.723, 3.817], [9.945, 0.203, 8.401], [12.229, 12.359, 5.784], [2.422, 6.85, 8.104], [9.756, 4.467, 11.204], [3.449, 2.613, 6.302], [1.06, 0.845, 2.643], [1.265, 5.14, 11.481], [12.956, 8.266, 11.004], [9.041, 1.263, 11.533], [5.385, 11.979, 12.258], [4.127, 8.747, 4.132], [10.685, 9.47, 8.066], [6.376, 11.664, 4.816], [0.141, 4.468, 7.041], [1.42, 1.836, 8.722], [3.944, 11.806, 2.038], [6.106, 2.024, 1.376], [11.678, 5.986, 0.715], [8.161, 6.242, 8.587], [10.897, 9.737, 12.987], [9.582, 3.269, 7.401], [12.188, 3.223, 3.634], [6.894, 3.296, 10.259]], "Se": [[4.778, 4.887, 12.679], [2.92, 3.932, 3.095], [4.584, 9.927, 7.84], [1.059, 8.859, 5.995], [7.906, 4.96, 1.281], [7.039, 1.437, 6.872], [4.939, 3.895, 9.388], [10.165, 6.085, 5.738], [7.677, 11.273, 10.035], [1.017, 11.641, 12.965], [2.521, 7.554, 1.178], [4.385, 0.038, 8.887], [2.885, 1.751, 12.656], [3.951, 8.337, 10.91], [0.152, 11.582, 9.402], [11.08, 13.022, 1.137], [10.692, 9.486, 4.037], [7.43, 8.354, 5.909], [7.286, 9.487, 2.069], [6.204, 4.465, 4.83]]}}, "run_times": ["a learned potential's quench at 0.5 K/ps in LAMMPS, 4 melts to a run, 4 runs (400 atoms): 6,231 to 7,276 s each on 4 vCPUs (AMD EPYC).", "a learned potential's quench of 6 small cells in LAMMPS (81 atoms): 294 s on 4 vCPUs (AMD EPYC).", "r²SCAN-D3 relaxation, 6 runs (81 to 82 atoms): 102 to 262 s each on 16 vCPUs (AMD EPYC).", "r²SCAN-D3 single point, 6 runs (81 to 82 atoms): 8 to 27 s each on 16 vCPUs (AMD EPYC, Intel Xeon).", "HSE06 single point, 6 runs (81 to 82 atoms): 19 to 78 s each on 16 vCPUs (AMD EPYC, Intel Xeon)."]}